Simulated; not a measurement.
{"reaction": "SiF2(OH)2 + H2O → SiF(OH)3 + HF", "what": "Protolysis in the gas: the OH of H2O takes the place of F on Si, and that leaves with its H.", "about": "One reaction of two uncharged molecules in the gas. The first is a precursor for atomic layer or chemical vapour deposition, a fragment of one or the product of its earlier exchanges, and the other a co-reactant, etchant, by-product or radical that it may meet. Such reactions run where doses overlap, and are only analogues of those on a surface. The reaction was listed by rule, so the same pair may react faster in another way, and its molecules may never have been made. Each is taken as a monomer, though some, such as BH3 and many of Al's, dimerise. Formulas show which atoms are joined, and no multiple bonds.", "method": {"program": "PySCF 2.15.1, in Gaussian basis sets with density fitting. Elements beyond Kr have scalar-relativistic core potentials, and lighter ones no relativity.", "search": "The learned potential OrbMol-v2 searched each molecule's shapes, conformers and spins. It sought the path from random guesses with the bonds half made, and by drawing the free molecules together, and followed each saddle down on both sides. Isomers of one complex are taken to interconvert freely.", "structures": "The lowest few forms of each molecule and the lowest path's saddles were relaxed in ωB97X-D3(BJ), in def2-TZVP with def2-SVP on C and H. So were that path's intermediates, and the reactants' complex and the deepest one where the potential binds them by over 34 kJ/mol, in one whole spin. That functional also gave the harmonic vibrations (by finite differences), the dipoles, the Mayer bond orders and the Hirshfeld charges, whose free atoms are spherical, spin-restricted Hartree–Fock ones.", "energies": "Single points on those structures in def2-TZVPD, with no counterpoise correction. ωB97M-V is the main method, and each molecule has the spin that is lowest in it. Open shells are unrestricted, and so is a singlet saddle, pair's complex or molecule with a partly filled d shell, where ωB97X-D3(BJ) finds that lower. Those states were tested for stability only in that functional, from which the others start. The d⁰ molecules of Cr, Ru and Os were tested too, unless a doubt says otherwise, but are taken as open shells only where all four functionals prefer that by 8 kJ/mol or more, since exact exchange favours it. Other singlet molecules are restricted and untested. r²SCAN has no exact exchange, and usually puts barriers too low. Spin–orbit coupling is left out, but for the levels of free O, OH and halogen atoms, which are from separate first-order PBE0 runs in our DFT code.", "CCSD(T)": "On restricted Hartree–Fock orbitals with a frozen core, in def2-TZVPP, plus MP2's change on going to def2-QZVPP. It isn't extrapolated to a complete basis. Transition metals' outer s and p shells, and the d shells of Ga to Br and In to I, are correlated in these valence bases with no counterpoise correction, which overbinds their saddles and complexes (by up to 26 kJ/mol, or 39%, in a few tests in MP2).", "thermal_terms": "Ideal gases at 1 bar, of rigid rotors with unscaled harmonic vibrations, each in one conformer. The entropy of modes under about 100 cm⁻¹ is damped by Grimme's formula. All the methods share these terms.", "rates": "Transition-state theory from the free reactants over each saddle, with Eckart's tunnelling. That is in series with their meeting, as hard spheres 5 Å across, and with the products' parting, by detailed balance with such a meeting (or for a single product, with its falling apart at kT/h). They're forward rates, in the limit of high pressure, with any complex in a steady state. An error of 10 kJ/mol changes one eightfold at 300 °C. The shared entropies' error can be tenfold too, and isn't in the spread."}, "known_errors": ["Against measurements on small molecules, ωB97M-V missed three of our five marks. Its reaction enthalpies are off by 7 kJ/mol on average (8%) in 27 cases with no transition metal, which passed, and by 20 (24%) in 14 with one, which missed. Its 16 rates of abstraction are off threefold on average, which passed. Its 12 other rates are off twentyfold, and their changes between like cases by 106%, which missed. The worst are its only two of transition metals: Ti(NMe2)4 with NH3 is ten million times too slow, for no known reason, and Fe(CO)4 with H2, which changes spin, 20,000 times too fast. Its 20 activation energies are off by 7 kJ/mol (42%), which missed. In that order CCSD(T), which lacks that Ti case, is off by 6%, 16%, elevenfold, eightfold and 21%. Four more cases have no calculated rate. Nearly all the rates are of silanes and germanes, and none is of Mo, W, Ru, Rh or Ir, nor of an exchange between centres, a silylation, an addition to an oxo or a transfer of O.", "In 47 random cases with a rate, most of them small, a separate search from other random starts gave one over ten times higher in 1 (2%), by 300,000 times, and over ten times lower in 2.", "DFT refines only the potential's lowest saddle for a stage, unless that fails. "], "molecules": {"SiF2(OH)2": {"spin": "singlet", "reacting_bonds": ["Si–F 1.58 Å, order 1.16"], "charges_e": ["Si +0.62"], "dipole_D": 2.41, "symmetry_number": 1}, "H2O": {"spin": "singlet", "reacting_bonds": ["H–O 0.96 Å, order 1.00"], "dipole_D": 2.05, "symmetry_number": 2}, "SiF(OH)3": {"spin": "singlet", "reacting_bonds": ["Si–O 1.63 Å, order 1.25"], "charges_e": ["Si +0.59"], "dipole_D": 2.12, "symmetry_number": 1}, "HF": {"spin": "singlet", "reacting_bonds": ["H–F 0.93 Å, order 0.97"], "dipole_D": 1.9, "symmetry_number": 1}}, "reaction_enthalpy_at_298_K_kJ_mol": {"ωB97M-V": 37.4, "PW6B95-D3(BJ)": 38.2, "PBE0-D3(BJ)": 36.2, "r²SCAN-D4": 39.9, "CCSD(T)": 38.3, "range": "3.7 kJ/mol, 10% of their mean size", "signs": "agree"}, "of_which_zero_point_kJ_mol": -1.2, "reaction_entropy_at_298_K_J_mol_K": -9.1, "ωB97M-V_reaction_free_energy_at_1_bar_kJ_mol": {"100 °C": 40.7, "200 °C": 41.4, "300 °C": 41.9, "400 °C": 42.2}, "paths": [{"whole_spin": "singlet", "tries": 276, "path": "The lowest found. A lower one may exist.", "stages": [{"saddle_between": "the reactants' complex and the products' complex, by descents in DFT", "imaginary_mode_cm-1": "536i", "enthalpy_over_the_free_reactants_at_298_K_kJ_mol": {"ωB97M-V": 82.3, "PW6B95-D3(BJ)": 83.9, "PBE0-D3(BJ)": 80.0, "r²SCAN-D4": 74.7, "CCSD(T)": 96.2, "range": "21.5 kJ/mol, 26% of their mean size", "signs": "agree"}, "of_which_zero_point_kJ_mol": 7.7, "entropy_at_298_K_J_mol_K": -175.3, "parting": ["Si–F 2.04 Å, order 0.48", "H–O 1.10 Å, order 0.63"], "forming": ["Si–O 1.79 Å, order 0.80", "H–F 1.29 Å, order 0.32"], "charge_on_the_first_reactants_atoms_e": -0.21, "structure_Å": "O 0.00 0.00 0.00; H 0.93 0.22 -0.07; Si -1.01 1.21 -0.40; O -1.33 2.50 0.53; H -0.60 3.13 0.59; F 0.62 2.24 -1.06; F -2.42 0.47 -0.32; O -1.12 1.50 -2.16; H -0.20 2.09 -2.05; H -1.92 1.94 -2.48"}], "lowest_complexes_found": [{"what": "the reactants' complex", "enthalpy_over_the_free_reactants_at_298_K_kJ_mol": {"ωB97M-V": -30.3, "PW6B95-D3(BJ)": -28.2, "PBE0-D3(BJ)": -31.6, "r²SCAN-D4": -32.5, "range": "4.3 kJ/mol, 14% of their mean size", "signs": "agree"}, "entropy_at_298_K_J_mol_K": -133.7, "parting": ["Si–F 1.59 Å, order 1.15", "H–O 0.97 Å, order 0.98"], "forming": ["Si–O 3.43 Å, order 0.02", "H–F 4.11 Å, order 0.00"], "charge_on_the_first_reactants_atoms_e": -0.07}]}], "rates": {"°C": [100, 200, 300, 400], "log10_rate_constant_cm3_per_molecule_and_s": {"ωB97M-V": [-27.0, -24.4, -22.7, -21.5], "PW6B95-D3(BJ)": [-27.2, -24.6, -22.8, -21.6], "PBE0-D3(BJ)": [-26.7, -24.2, -22.5, -21.3], "r²SCAN-D4": [-25.9, -23.6, -22.0, -20.9], "CCSD(T)": [-29.0, -26.0, -24.0, -22.6], "range": [3.1, 2.4, 2.0, 1.7]}, "ωB97M-V_log10_chance_per_collision": [-17.8, -15.2, -13.5, -12.3], "ωB97M-V_limited_at_300_°C_by": "a saddle", "ωB97M-V_tunnelling_factor_at_the_highest_saddle": [1.2, 1.1, 1.1, 1.1]}, "run_times": ["search over shapes, conformers and spins, with the learned potential OrbMol-v2, 4 runs (2 to 8 atoms): 12 to 19 s each on 4 vCPUs (AMD EPYC, Intel Xeon).", "ωB97X-D3(BJ) relaxations and vibrations, and single points in four functionals, in PySCF, 2 runs (7 to 8 atoms): 148 to 162 s each on 8 vCPUs (AMD EPYC).", "ωB97X-D3(BJ) relaxations and vibrations, and single points in four functionals, in PySCF, 2 runs (2 to 3 atoms): 10 to 18 s each on 4 vCPUs (AMD EPYC).", "search for a reaction's path, with the learned potential OrbMol-v2, 2 runs (10 atoms): 238 to 326 s each on 16 vCPUs (AMD EPYC).", "ωB97X-D3(BJ) saddle search and vibrations, and single points in four functionals, in PySCF (10 atoms): 680 s on 8 vCPUs (AMD EPYC).", "ωB97X-D3(BJ) relaxation of a complex, its vibrations, and single points in four functionals, in PySCF (10 atoms): 297 s on 8 vCPUs (AMD EPYC).", "CCSD(T) in a triple-zeta basis, and MP2 in that and a quadruple-zeta one, in PySCF, 3 runs (7 to 10 atoms): 165 to 500 s each on 8 vCPUs (AMD EPYC).", "CCSD(T) in a triple-zeta basis, and MP2 in that and a quadruple-zeta one, in PySCF, 2 runs (2 to 3 atoms): 4 to 5 s each on 4 vCPUs (AMD EPYC)."]}